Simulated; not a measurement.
{"property": "nucleation of a metal on a surface: a small cluster, flat against heaped", "metal": "Mg", "atoms": 6, "substrate": "bare Ge(100), with buckled dimers (p(2×2))", "series": ["Mg clusters on bare Ge(100), with buckled dimers (p(2×2)), by the number of atoms", "Clusters of 6 atoms on bare Ge(100), with buckled dimers (p(2×2)), by the metal", "Clusters of 6 Mg atoms, by the substrate"], "slab": "The slab was cut from the bulk crystal, with 7 atomic layers and an H-capped back. The lowest 2 layers and their H are held. Its cell has 72 atoms. The p(2×2) buckling stands in for the real face's closely related c(4×2).", "method": "Plane-wave PAW DFT, with a dipole correction, a 2×2 k-mesh shifted off Γ and 0.03 eV of Gaussian smearing, from which the energies are extrapolated to none. r²SCAN+rVV10 (cutoff 510 eV) chose the structures. PBEsol (510 eV) and rev-vdW-DF2 (510 eV) relaxed those again wherever they give a value, with no wider search. All are on r²SCAN+rVV10's lattice. HSE06+D3(BJ) (510 eV) gives single points on r²SCAN+rVV10's structures. In the DFT code each final energy had a search for lower electronic states with collinear spins, which doesn't try every magnetic order. There is no spin–orbit, zero-point or thermal term, and no vibrations were calculated. The free atom is in each method's lowest state, which needn't be the real atom's.", "search": "The learned potentials PET-MAD-S v1.6.0 and PET-OMat-S v1.0.0 (with D3) and a third one relaxed 578 random, grown and altered starts, some of them as deep as the lone adatom, and any that split or came within 4.3 Å of its periodic image was dropped. r²SCAN+rVV10 at 450 eV on a 1×1 k-mesh shifted off Γ began to relax 41 of their low structures, and went on with 13, of which 5 had the full settings. A potential also chose some of the relaxations' steps, but every structure here ends on DFT's own forces (at most 0.06 eV/Å, or 0.08 in the other relaxed methods).", "definitions": "A cluster is heaped if an atom sits on top of others, or stands over 1.2 Å above one and clearly further from the slab, so an upright one counts. Any other is called flat, and can be tilted, puckered or even three-dimensional. Either may be a saddle. One under which a bond of the slab has parted counts apart, as reacted. Reactions, alloying and defects weren't searched for. But for their difference, the energies are of the lower of flat and heaped, and a positive binding is a gain.", "known_errors": "This method missed our own marks against measurements. In r²SCAN+rVV10, dimers' binding on metals had a median error of 47% (0.09 eV; always guessing the measured median gives 34%), too strong in 6 of 14, with the right sign in 10 of 11 changes over 0.1 eV. Lone atoms' binding, nearly all on metals, had a median error of 26% (0.53 eV; always guessing the measured median gives 15%), too strong in 21 of 26, with the right sign in 48 of 62 changes over 0.1 eV. Whether the flat cluster of six is the lower gave the observed wetting in 50 of 59 pairs, and wrongly said 'wets' in 9 and 'does not wet' in 0, while guessing that metals alone are wetted gets 50. No nitride, silica or passivated face was among these. A search of twice the effort from another seed, on 25 random pairs of this sort, ended over 0.1 eV lower for 8 of 129 structures and as much higher for 1 (by at most 1.2 eV, or 11% of that one's binding against free atoms). It found 6 forms that the first hadn't, and missed 3. With a denser mesh (and a metal one layer thicker) or a wider sheet, the binding per atom of 12 clusters of four against free atoms moved by at most 0.09 eV (2%). Heaped less flat moved by at most 0.11 eV (10% of its mean size), but for one case whose new search missed the lowest heap, by 2.0 eV.", "doubts": ["Some of these results are doubtful; see the notes after them."], "note": "Its flat form's atoms differ in height by 1.9 Å, so that form isn't a level layer.", "energies_eV": {"heaped less flat, for the whole cluster (positive if flat is lower)": {"r²SCAN+rVV10": 0.65, "PBEsol": 0.64, "rev-vdW-DF2": 0.58, "HSE06+D3(BJ)": 0.79}, "binding per atom, against lone adatoms": {"r²SCAN+rVV10": 0.13, "PBEsol": 0.12, "rev-vdW-DF2": 0.09, "HSE06+D3(BJ)": 0.27}, "binding of the last atom, against a lone adatom": {"r²SCAN+rVV10": -0.09, "PBEsol": -0.09, "rev-vdW-DF2": -0.04}, "energy per atom over the bulk metal": {"r²SCAN+rVV10": -0.24, "PBEsol": -0.19, "rev-vdW-DF2": -0.23}, "binding per atom, against free atoms": {"r²SCAN+rVV10": 2.06, "PBEsol": 1.91, "rev-vdW-DF2": 1.6, "HSE06+D3(BJ)": 2.03}, "binding against two clusters, of 4 and 2 atoms": {"r²SCAN+rVV10": 0.18, "PBEsol": 0.29, "rev-vdW-DF2": 0.24, "HSE06+D3(BJ)": 0.63}, "binding against two clusters, of 3 and 3 atoms": {"r²SCAN+rVV10": 0.25, "PBEsol": 0.34, "rev-vdW-DF2": 0.3}}, "agreement_on_the_sign": {"heaped less flat, for the whole cluster (positive if flat is lower)": "all 4 methods agree", "binding per atom, against lone adatoms": "all 4 methods agree"}, "reacted_over_the_lowest_intact_in_r²SCAN+rVV10_eV": -0.08, "structures_in_r²SCAN+rVV10": {"surface_cell_ang": [[11.31, 0.0], [0.0, 11.31]], "flat": {"shape": "three-dimensional", "raised_atoms": 0, "distances_between_neighbours_ang": [2.94, 3.05, 3.1, 3.1, 3.11, 3.11, 3.13, 3.14], "each_atom's_nearest_in_the_slab_ang": ["Ge 2.68, Ge 2.74, Ge 2.91", "Ge 2.68, Ge 2.74, Ge 2.91", "Ge 2.65, Ge 2.83, Ge 2.90", "Ge 2.89, Ge 2.89, Ge 3.04, Ge 3.10, Ge 3.10, Ge 3.12", "Ge 2.65, Ge 2.83, Ge 2.90", "Ge 2.78, Ge 2.78, Ge 2.98, Ge 3.07, Ge 3.07, Ge 3.09"], "heights_over_the_clean_slab's_highest_atom_but_H_ang": [1.1, 1.1, 1.12, -0.73, 1.12, -0.74], "largest_move_of_a_slab_atom_but_H_ang": 0.98, "atoms'_Hirshfeld_moments_muB": [0.0, 0.0, 0.0, 0.0, 0.0, 0.0], "moment_of_the_cell_muB": 0.0, "highest_filled_and_lowest_empty_level_on_the_mesh_from_the_vacuum_eV": [-4.0, -3.35], "binding_within_the_cluster_lifted_off_and_frozen_eV": 2.3, "binding_of_that_frozen_cluster_to_the_slab_eV": 10.04, "distance_to_its_periodic_image_ang": 6.4, "atoms_from_its_middle_ang": ["Mg -0.14 2.02 0.61", "Mg 2.02 -0.14 0.61", "Mg -0.85 -2.93 0.63", "Mg -0.47 -0.47 -1.23", "Mg -2.93 -0.85 0.63", "Mg 2.38 2.37 -1.24"], "nearest_slab_atoms_ang": ["Ge -5.19 -1.38 -0.66", "Ge -1.37 -5.19 -0.66", "Ge 0.45 4.30 -0.67", "Ge 4.30 0.45 -0.67", "Ge -2.46 1.57 -0.77", "Ge 1.57 -2.46 -0.77", "Ge -0.40 -3.42 -2.20", "Ge -3.42 -0.40 -2.20", "Ge 2.48 -0.52 -2.24", "Ge -0.52 2.48 -2.24", "Ge 3.81 3.81 -3.42", "Ge -1.86 -1.86 -3.55", "Ge 5.37 2.37 -2.02", "Ge 2.37 5.37 -2.02", "Ge 0.94 0.94 -3.62"]}, "heaped": {"shape": "three-dimensional", "raised_atoms": 1, "distances_between_neighbours_ang": [2.85, 2.93, 3.02, 3.06, 3.09, 3.23, 3.25, 3.9], "each_atom's_nearest_in_the_slab_ang": ["Ge 2.61, Ge 2.66, Ge 2.95, Ge 2.95", "Ge 2.60", "Ge 2.62, Ge 2.81, Ge 2.86", "Ge 2.74, Ge 2.74, Ge 2.98", "Ge 2.81, Ge 2.90, Ge 2.95, Ge 2.97, Ge 3.04, Ge 3.09", "Ge 2.66"], "heights_over_the_clean_slab's_highest_atom_but_H_ang": [1.19, 0.78, 1.07, 1.12, -0.94, 1.42], "largest_move_of_a_slab_atom_but_H_ang": 0.96, "atoms'_Hirshfeld_moments_muB": [0.0, 0.0, 0.0, 0.0, 0.0, 0.0], "moment_of_the_cell_muB": 0.0, "highest_filled_and_lowest_empty_level_on_the_mesh_from_the_vacuum_eV": [-3.95, -3.25], "binding_within_the_cluster_lifted_off_and_frozen_eV": 1.77, "binding_of_that_frozen_cluster_to_the_slab_eV": 9.92, "distance_to_its_periodic_image_ang": 4.6, "atoms_from_its_middle_ang": ["Mg 3.99 -1.54 0.42", "Mg -2.79 -2.39 0.00", "Mg -0.19 2.75 0.30", "Mg 1.81 0.61 0.34", "Mg -0.47 0.24 -1.71", "Mg -2.35 0.35 0.65"], "nearest_slab_atoms_ang": ["Ge -1.64 -4.52 -0.96", "Ge 3.28 -3.59 -1.04", "Ge 0.27 5.05 -0.87", "Ge 6.13 -0.88 -1.01", "Ge -2.62 2.36 -1.07", "Ge 1.44 -1.71 -1.06", "Ge 4.16 1.03 -1.01", "Ge -0.62 3.26 -2.48", "Ge 0.84 1.69 -3.85", "Ge -2.00 -1.21 -3.78", "Ge 2.37 0.17 -2.55", "Ge -0.54 -2.74 -2.36", "Ge -3.48 0.32 -2.39", "Ge 5.01 -2.56 -2.51"]}, "reacted": {"shape": "three-dimensional", "distances_between_neighbours_ang": [2.88, 3.17, 3.23, 3.25, 3.41, 3.52], "each_atom's_nearest_in_the_slab_ang": ["Ge 2.56, Ge 2.62, Ge 2.74, Ge 2.87, Ge 2.91", "Ge 2.56, Ge 2.65", "Ge 2.63, Ge 2.81", "Ge 2.64, Ge 2.71, Ge 3.00", "Ge 2.68, Ge 2.88, Ge 2.99", "Ge 2.72, Ge 2.75, Ge 2.95, Ge 3.01"], "heights_over_the_clean_slab's_highest_atom_but_H_ang": [-0.86, 0.55, 0.45, 1.33, 1.13, 0.24], "slab_bonds_parted": {"Ge–Ge": 1}, "largest_move_of_a_slab_atom_but_H_ang": 1.52, "atoms'_Hirshfeld_moments_muB": [0.0, 0.0, 0.0, 0.0, 0.0, 0.0], "moment_of_the_cell_muB": 0.0, "highest_filled_and_lowest_empty_level_on_the_mesh_from_the_vacuum_eV": [-4.03, -3.38], "distance_to_its_periodic_image_ang": 4.5, "atoms_from_its_middle_ang": ["Mg 0.15 -1.30 -1.33", "Mg -3.79 1.14 0.07", "Mg 4.17 4.11 -0.03", "Mg -0.19 -3.56 0.86", "Mg -2.38 -1.71 0.66", "Mg 2.04 1.32 -0.23"], "nearest_slab_atoms_ang": ["Ge -1.25 0.67 -0.50", "Ge -4.59 3.50 -0.48", "Ge 2.03 -2.96 -0.59", "Ge 3.86 6.64 -0.67", "Ge -0.82 -5.73 -0.51", "Ge -4.76 -1.57 -0.56", "Ge 1.18 3.85 -0.75", "Ge 0.02 -3.92 -2.12", "Ge 4.59 0.36 -0.62", "Ge 2.79 4.99 -2.31", "Ge 2.91 -0.93 -2.04", "Ge -1.47 -2.32 -3.52", "Ge -0.05 2.14 -2.15", "Ge -2.85 -0.74 -2.13", "Ge -5.69 2.03 -2.17", "Ge 1.40 0.60 -3.50"]}}, "states_in_HSE06+D3(BJ)": {"flat": {"moment_of_the_cell_muB": 0.0, "highest_filled_and_lowest_empty_level_on_the_mesh_from_the_vacuum_eV": [-4.06, -3.21]}, "heaped": {"moment_of_the_cell_muB": 0.0, "highest_filled_and_lowest_empty_level_on_the_mesh_from_the_vacuum_eV": [-4.01, -3.08]}, "clean slab": {"band_edges_from_the_vacuum_on_a_2x2_mesh_through_Gamma_eV": [-5.05, -4.41]}, "D3's_part_of_heaped_less_flat_which_can_jump_with_coordination_eV": 0.17}, "lone_adatom": {"binding_against_the_free_atom_eV": {"r²SCAN+rVV10": 1.93, "PBEsol": 1.78, "rev-vdW-DF2": 1.51, "HSE06+D3(BJ)": 1.76}, "in_r²SCAN+rVV10": {"each_atom's_nearest_in_the_slab_ang": ["Ge 2.60, Ge 2.67"], "heights_over_the_clean_slab's_highest_atom_but_H_ang": [0.41], "largest_move_of_a_slab_atom_but_H_ang": 0.74, "bader_charge_e": 1.36, "atoms'_Hirshfeld_moments_muB": [0.0], "moment_of_the_cell_muB": 0.0, "highest_filled_and_lowest_empty_level_on_the_mesh_from_the_vacuum_eV": [-4.7, -4.23]}}, "free_atom's_unpaired_electrons": {"r²SCAN+rVV10": 0.0, "PBEsol": 0.0, "rev-vdW-DF2": 0.0, "HSE06+D3(BJ)": 0.0}, "bulk_metal_cohesive_energy_eV": {"r²SCAN+rVV10": 1.82, "PBEsol": 1.72, "rev-vdW-DF2": 1.37}, "clean_slab_in_r²SCAN+rVV10": {"band_edges_from_the_vacuum_on_a_2x2_mesh_through_Gamma_eV": [-4.95, -4.65]}, "other_runs": "Those of the lone adatom, the clean slab and the other references are in this pair's record of two atoms, and each smaller cluster's in its own.", "notes_on_the_results": {"doubts": ["An atom of the flat cluster of 5 lies 0.8 Å below the slab's highest atom but H, and so in the surface or a hollow of it.", "Under the heaped cluster of 5, a slab atom over 4.5 Å away moved by 0.9 Å, so its energy may include a change of the surface itself.", "An atom of the heaped cluster of 5 lies 1.6 Å below the slab's highest atom but H, and so in the surface or a hollow of it.", "An atom of the flat cluster lies 0.7 Å below the slab's highest atom but H, and so in the surface or a hollow of it.", "Under the heaped cluster, a slab atom over 4.5 Å away moved by 1.0 Å, so its energy may include a change of the surface itself.", "An atom of the heaped cluster lies 0.9 Å below the slab's highest atom but H, and so in the surface or a hollow of it.", "With 5 and 6 Mg a learned potential gave a lower structure that came too near its periodic image, such as an endless chain, so a larger cell may hold a lower and longer shape.", "With 6 Mg a reacted structure lies lower in r²SCAN+rVV10, so the intact ones that the energies use are only metastable."]}, "run_times": ["relaxations with a learned potential, and not DFT, 5 runs (78 atoms): 1 to 17 s each on one shared H100.", "search for a cluster's structures on the learned potential PET-MAD-S v1.6.0 (78 atoms): 405 s on 8 vCPUs (Intel Xeon).", "search for a cluster's structures on the learned potential PET-OMat-S v1.0.0 (78 atoms): 301 s on 8 vCPUs (Intel Xeon).", "r²SCAN+rVV10 points of a first look at a cluster, in the DFT code, 8 runs (78 atoms): 11 to 12 s each on one H100.", "r²SCAN+rVV10 points of a first look at a cluster (first steps chosen on PET-MAD-S v1.6.0, corrected to them), in the DFT code, 17 runs (78 atoms): 19 to 36 s each on one H100.", "r²SCAN+rVV10 points of a first look at a cluster (first steps chosen on PET-OMat-S v1.0.0, corrected to them), in the DFT code, 16 runs (78 atoms): 16 to 30 s each on one H100.", "r²SCAN+rVV10 points that relax a cluster (first steps chosen on PET-OMat-S v1.0.0, corrected to them), in the DFT code, 7 runs (78 atoms): 13 to 30 s each on one H100.", "r²SCAN+rVV10 points that relax a cluster (first steps chosen on PET-MAD-S v1.6.0, corrected to them), in the DFT code, 5 runs (78 atoms): 15 to 30 s each on one H100.", "r²SCAN+rVV10 points that relax a cluster, in the DFT code (78 atoms): 12 s on one H100.", "r²SCAN+rVV10 points that relax a cluster, with the search for lower states (first steps chosen on PET-OMat-S v1.0.0, corrected to them), in the DFT code, 2 runs (78 atoms): 27 to 29 s each on one H100.", "r²SCAN+rVV10 points that relax a cluster, with the search for lower states (first steps chosen on PET-MAD-S v1.6.0, corrected to them), in the DFT code, 2 runs (78 atoms): 27 to 32 s each on one H100.", "r²SCAN+rVV10 points that relax a cluster, with the search for lower states, in the DFT code (78 atoms): 22 s on one H100.", "search for a cluster's structures at the lone adatom's depth, on the learned potential PET-MAD-S v1.6.0, 3 runs (78 atoms): 122 to 271 s each on 16 vCPUs (AMD EPYC, Intel Xeon).", "search for a cluster's structures at the lone adatom's depth, on the learned potential PET-OMat-S v1.0.0, 3 runs (78 atoms): 102 to 125 s each on 16 vCPUs (AMD EPYC, Intel Xeon).", "PBEsol points that relax a cluster, with the search for lower states (first steps chosen on PET-OMat-S v1.0.0, corrected to them), in the DFT code (78 atoms): 23 s on one H100.", "rev-vdW-DF2 points that relax a cluster, with the search for lower states (first steps chosen on PET-OMat-S v1.0.0, corrected to them), in the DFT code (78 atoms): 26 s on one H100.", "HSE06+D3(BJ) single point of a cluster on its slab, with the search for lower states, in the DFT code, 2 runs (78 atoms): 45 to 57 s each on one H100.", "r²SCAN+rVV10 single points of a cluster lifted off its slab, with the search for lower states, in the DFT code, 2 runs (6 atoms): 11 to 18 s each on one H100.", "PBEsol points that relax a cluster, with the search for lower states, in the DFT code (78 atoms): 16 s on one H100.", "rev-vdW-DF2 points that relax a cluster, with the search for lower states, in the DFT code (78 atoms): 20 s on one H100."]}